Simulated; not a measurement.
{"interface": "coincidence interface of Si-terminated CoSi2(111) with Ta-terminated WC-type TaN(0001)", "series": ["Clean interfaces of Si-terminated CoSi2(111) with liners and caps", "Clean interfaces of conductors with Ta-terminated WC-type TaN(0001)"], "method": "Plane-wave PAW r²SCAN in our DFT code, at 0 K, with a smooth cutoff centred on 510 eV. The cell is a superlattice of 189 atoms and 86 Å², with no vacuum. The wire, CoSi2, has its own lattice, and its partner is strained to fit. The atoms and the period were relaxed with 3×3 k-points in the plane and 0.25 eV of Gaussian smearing. The works are from single points with 4×4 k-points and 0.2 eV, extrapolated to no smearing, each with a search for lower electronic states, magnetic ones included. The superlattice's k-points are staggered along z on purpose, for which our DFT code can warn of an asymmetric mesh. A parted cell has 13 Å of vacuum and a dipole correction, and was shaken and relaxed, with the atoms at the superlattice's second interface held. No reconstruction of a bare face was searched for. r²SCAN+rVV10, PBEsol and RPBE are single points on those structures, scaled to their own volumes of CoSi2.", "search": "The learned potentials PET-MAD-XS and PET-MAD proposed forms of a slab, in three independent searches. They made 72 relaxations and 160 short anneals, over translations of one crystal and over the number of CoSi2 formula units at the interface. DFT's low forms then had 4 anneals of 20 ps on another learned potential. The orientation and the partner's termination were chosen, and not searched. The interface was kept sharp, so mixing and reaction weren't tried. The wire's termination was chosen too, and it kept its formula, though a real interface may be richer in one of its elements. r²SCAN relaxed 7 of the forms. The lowest (on the finer mesh, where several were close), or a more symmetric one within 0.03 eV of it, was closed into the superlattice, whose second interface is as cut. That was relaxed again when shaken. Nothing there was over 0.05 eV lower.", "known_errors": "On the same structures of nine interfaces with small repeats and no magnetic metal, two of them with compound wires, VASP's r²SCAN (with rVV10 for one), on other k-points, gave works of separation within 0.05 J/m², and within 1.4%, of our DFT code's. In 12 interfaces with elemental wires that were drawn at random, and in five on SiO2, further anneals of twice the length, from another seed, found no form over 0.05 eV lower. No conductor's thickness was tested. A real liner is often amorphous, off its formula, oxidised or mixed with the wire, and a small cell has no widely spaced misfit dislocations.", "lab_check": "This sort missed its lab check, of works of adhesion. Differences between pairs were off by 1.35 J/m², or 143% of their measured size. Ours was the weakest of the one to three interfaces that we calculated for a pair. Those are at 0 K, and their bare faces can be far more reactive than real ones, while most measurements were made hot.", "works": {"about": "The work of adhesion parts the two materials, and leaves a perfect face of CoSi2. It's also the work of separation. The last work parts the wire itself, and leaves its 21 nearest atoms in the cell on the partner, in the nearest minimum.", "work_of_adhesion_J_m2": {"r²SCAN": 3.88, "r²SCAN+rVV10": 4.46, "PBEsol": 4.01, "RPBE": 3.29}, "work_of_parting_within_the_wire_J_m2": {"r²SCAN": 2.96, "r²SCAN+rVV10": 3.46, "PBEsol": 3.07, "RPBE": 2.29}, "weaker_cut_by_the_works_of_separation_and_of_parting": {"within the wire": ["r²SCAN", "r²SCAN+rVV10", "PBEsol", "RPBE"]}}, "r²SCAN": {"surface_cells_of_wire_and_partner": [7, 12], "angle_between_their_shortest_lattice_vectors_deg": 10.9, "wire_strain_percent": 0, "partner_principal_strains_percent": [-2.2, -2.2], "wire_thickness_A": 15.5, "partner_thickness_A": 11.0, "wire_atoms_in_a_full_layer": 21, "wire_atoms_added_at_the_interface": 0, "wires_outer_layers": [{"atoms": 21, "spacing_from_the_partners_first_layer_A": 2.78}], "pairs_across_the_interface": {"Co-N": {"shortest_A": 3.96}, "Co-Ta": {"shortest_A": 2.75, "within_3.55_A": {"pairs_per_nm2": 21.0, "mean_A": 3.06}}, "Si-N": {"shortest_A": 3.57}, "Si-Ta": {"shortest_A": 2.42, "within_3.37_A": {"pairs_per_nm2": 25.7, "mean_A": 2.79}}}, "a_layer_of_the_wire": "It has 3 planes, over which its values are means. The outermost plane is 2.15 Å from the partner's first layer.", "layers": {"the wire's first layer": {"Co": {"atoms": 7, "bader_charge_e": -1.09, "range_of_heights_A": 0.59}, "Si": {"atoms": 14, "bader_charge_e": 0.3, "range_of_heights_A": 1.55}}, "the partner's first layer": {"Ta": {"atoms": 12, "bader_charge_e": 1.11, "range_of_heights_A": 0.33}}, "the wire's middle": {"Co": {"atoms": 7, "bader_charge_e": -1.17}, "Si": {"atoms": 14, "bader_charge_e": 0.57}}, "the partner's middle": {"N": {"atoms": 12, "bader_charge_e": -1.66}, "Ta": {"atoms": 24, "bader_charge_e": 1.67}}}, "work_functions_of_the_bare_faces_eV": {"wire": 5.21, "partner, as strained": 5.19}, "with_more_or_fewer_of_the_wires_atoms": {"about": "These are on the relaxations' mesh, with atoms taken from or given to bulk CoSi2. The search's slabs have only about 8 Å of the wire, with a free face, and could slide and rebuild.", "lowest_slab_found_by_atoms_added_eV": {"-3": 2.61, "0": 0.0, "+3": 1.14, "+12": 1.7}}}, "structure": {"about": "The superlattice's repeat, relaxed in r²SCAN, in Å. The interface is at z = 13.27, with the wire below it, and x is the wire's [-101].", "cell": [[9.396, 3.255, 0.0], [-7.517, 6.51, 0.0], [-0.164, 0.915, 26.537]], "atoms": ["Si 1.707 7.274 0.096", "Si 7.318 3.988 0.099", "Si -3.946 4.058 0.101", "Si -0.131 4.011 0.103", "Si 1.687 0.742 0.128", "Si 3.576 4.045 0.129", "Si -2.024 7.272 0.135", "Si -0.177 1.839 1.575", "Si 5.460 5.114 1.577", "Si -2.041 5.105 1.584", "Si -5.811 5.095 1.586", "Si 1.699 5.106 1.590", "Si -0.164 8.366 1.591", "Si 3.588 1.846 1.793", "Co -3.925 4.021 2.346", "Co 7.340 4.030 2.347", "Co -0.174 4.009 2.351", "Co 1.707 7.273 2.353", "Co 1.672 0.742 2.380", "Co 3.586 4.056 2.383", "Co -2.013 7.257 2.389", "Si 3.590 6.215 3.156", "Si -2.054 2.937 3.158", "Si -3.927 6.179 3.159", "Si 5.474 2.943 3.159", "Si 1.679 9.433 3.162", "Si 1.698 2.933 3.163", "Si -0.148 6.168 3.164", "Si -3.929 4.019 4.668", "Si 7.342 4.028 4.672", "Si -0.172 4.015 4.676", "Si 1.704 7.271 4.677", "Si -5.814 7.267 4.688", "Si 3.586 4.016 4.692", "Si -2.042 7.275 4.698", "Co 3.587 6.184 5.443", "Co -3.922 6.189 5.445", "Co 5.472 2.939 5.449", "Co 1.694 9.444 5.452", "Co 1.707 2.924 5.452", "Co -2.056 2.944 5.460", "Co -0.169 6.181 5.461", "Si 3.586 8.358 6.175", "Si -0.181 1.850 6.214", "Si 3.593 1.849 6.217", "Si 1.708 5.097 6.217", "Si -0.176 8.354 6.226", "Si 5.467 5.107 6.232", "Si -2.048 5.105 6.245", "Si -3.896 6.207 7.732", "Si 5.482 2.952 7.733", "Si 3.586 6.155 7.736", "Si 1.701 2.924 7.742", "Si 1.699 9.435 7.742", "Si -2.077 2.954 7.757", "Si -0.175 6.174 7.758", "Co 3.634 8.331 8.461", "Co 1.705 5.078 8.527", "Co 3.626 1.875 8.536", "Co -0.216 1.864 8.539", "Co -0.193 8.349 8.542", "Co 5.459 5.100 8.566", "Co -2.054 5.113 8.587", "Si -5.808 7.264 9.116", "Si 1.733 7.273 9.208", "Si 7.329 4.003 9.315", "Si 3.577 4.026 9.338", "Si -3.907 4.009 9.344", "Si -0.181 4.032 9.350", "Si -2.055 7.272 9.359", "Si 3.645 8.345 10.709", "Si 1.707 5.093 10.781", "Si -0.209 1.861 10.784", "Si -0.188 8.366 10.785", "Si 3.574 1.845 10.786", "Si 5.456 5.096 10.826", "Si -2.057 5.121 10.853", "Co -5.842 7.280 11.325", "Co 1.786 7.317 11.473", "Co 7.252 3.909 11.765", "Co 3.531 4.087 11.797", "Co -0.187 4.105 11.805", "Co -3.821 3.950 11.843", "Co -2.119 7.216 11.917", "Si -0.036 6.360 12.081", "Si 3.620 6.282 12.162", "Si 5.314 2.928 12.173", "Si 1.796 9.512 12.226", "Si -1.962 2.760 12.232", "Si 1.705 2.809 12.232", "Si -4.185 6.170 12.259", "Ta 5.324 4.939 14.129", "Ta -5.954 7.119 14.261", "Ta 3.440 2.787 14.295", "Ta 2.456 5.452 14.309", "Ta 8.127 4.359 14.331", "Ta 4.393 7.664 14.334", "Ta 1.553 8.109 14.357", "Ta -1.208 8.682 14.361", "Ta 0.543 3.311 14.413", "Ta -2.213 3.900 14.414", "Ta -0.385 5.977 14.446", "Ta -3.098 6.582 14.455", "N 3.744 4.385 15.743", "N 6.560 3.846 15.766", "N 5.603 6.559 15.786", "N 1.869 9.792 15.787", "N 1.869 2.222 15.791", "N 2.807 7.075 15.811", "N -4.718 6.022 15.815", "N -2.818 8.201 15.844", "N -0.983 2.745 15.845", "N -0.005 7.627 15.868", "N 0.918 4.912 15.869", "N -1.912 5.476 15.916", "Ta 5.303 4.925 17.214", "Ta 3.431 2.759 17.247", "Ta -5.971 7.095 17.248", "Ta 8.124 4.377 17.254", "Ta 4.358 7.636 17.255", "Ta 2.492 5.465 17.257", "Ta -1.268 8.730 17.272", "Ta 0.609 3.290 17.277", "Ta 1.553 8.178 17.278", "Ta -2.220 3.832 17.282", "Ta -3.158 6.562 17.296", "Ta -0.326 6.009 17.308", "N 3.740 4.382 18.702", "N 5.609 6.549 18.702", "N 6.555 3.842 18.702", "N 1.868 2.207 18.714", "N -4.726 6.012 18.717", "N -0.963 2.744 18.718", "N 1.861 9.802 18.725", "N -2.837 8.193 18.726", "N 0.931 4.923 18.727", "N 2.798 7.095 18.730", "N -1.896 5.466 18.734", "N -0.010 7.643 18.743", "Ta 5.300 4.923 20.146", "Ta -2.213 3.837 20.160", "Ta 0.612 3.291 20.163", "Ta -3.150 6.558 20.169", "Ta 8.119 4.372 20.170", "Ta 4.360 7.645 20.171", "Ta 3.427 2.756 20.181", "Ta -5.974 7.094 20.181", "Ta 2.491 5.469 20.183", "Ta -1.270 8.722 20.187", "Ta -0.321 6.010 20.190", "Ta 1.549 8.180 20.230", "N 5.610 6.568 21.572", "N -0.972 2.737 21.575", "N -1.880 5.462 21.583", "N 6.531 3.838 21.599", "N -4.708 6.033 21.604", "N 0.939 4.903 21.608", "N 3.727 4.382 21.619", "N 1.868 2.199 21.622", "N -2.832 8.194 21.626", "N 1.852 9.805 21.669", "N 2.803 7.103 21.670", "N -0.011 7.632 21.677", "Ta 5.259 4.990 23.018", "Ta 0.573 3.221 23.025", "Ta -3.072 6.560 23.031", "Ta 8.086 4.396 23.073", "Ta 4.397 7.661 23.074", "Ta -2.212 3.837 23.082", "Ta -0.325 5.970 23.085", "Ta -5.940 7.055 23.110", "Ta 2.438 5.461 23.113", "Ta -1.253 8.770 23.114", "Ta 3.425 2.756 23.169", "Ta 1.547 8.180 23.328", "Si 5.187 3.729 25.204", "Si 1.699 3.808 25.207", "Si -4.138 7.261 25.209", "Si 1.672 10.322 25.232", "Si 3.328 7.011 25.234", "Si -0.369 7.232 25.238", "Si -2.219 3.852 25.540", "Co -0.350 2.758 25.626", "Co 5.301 6.028 25.629", "Co -2.204 6.015 25.647", "Co -5.937 5.936 25.697", "Co 1.456 6.027 25.702", "Co -0.284 9.345 25.703", "Co 3.421 2.764 26.134"]}, "run_times": ["search for the interface's forms with the learned potentials PET-MAD-XS and PET-MAD, 3 runs (147 atoms): 698 to 1,142 s each on 16 vCPUs (AMD EPYC, Intel Xeon).", "r²SCAN relaxation of a bulk crystal, in our DFT code, 2 runs (2 to 12 atoms): 14 to 20 s each on 8 vCPUs (AMD EPYC).", "r²SCAN relaxation, in our DFT code, 12 runs (144 to 189 atoms): 12 to 35 s each on one H200.", "anneals by molecular dynamics, and relaxations with a learned potential, and not DFT (147 atoms): 375 s on one shared H100.", "r²SCAN single point, in our DFT code, 5 runs (147 to 189 atoms): 9 to 141 s each on one H200.", "search for the second interface's translation with the learned potential PET-MAD (189 atoms): 158 s on 8 vCPUs (Intel Xeon).", "r²SCAN+rVV10 relaxation of a bulk crystal, in our DFT code (12 atoms): 20 s on 8 vCPUs (AMD EPYC).", "r²SCAN+rVV10 single point, in our DFT code, 3 runs (189 atoms): 78 to 138 s each on one H200.", "PBEsol relaxation of a bulk crystal, in our DFT code (12 atoms): 17 s on 8 vCPUs (AMD EPYC).", "PBEsol single point, in our DFT code, 3 runs (189 atoms): 34 to 54 s each on one H200.", "RPBE relaxation of a bulk crystal, in our DFT code (12 atoms): 17 s on 8 vCPUs (AMD EPYC).", "RPBE single point, in our DFT code, 3 runs (189 atoms): 38 to 51 s each on one H200."]}